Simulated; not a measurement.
{"property": "binding of a point defect to a dislocation", "host": "Ta", "host_structure": "bcc", "dislocation": "1/2⟨111⟩ screw dislocation", "burgers_vector": "1/2⟨111⟩, 2.84 Å long", "line": "⟨111⟩", "defect": "Ag in place of Ta", "series": ["Substitutes for Ta, and its vacancy, at the 1/2⟨111⟩ screw dislocation in Ta, by defect", "Ag in place of Ta at the dislocations of Ta, by dislocation", "Substitutional Ag at the 1/2⟨111⟩ screw dislocation in bcc elements, by host"], "definition": "The defect's energy in the perfect crystal less that at its best place found at the core, each over the same cell without it, so that a positive value means attraction. The defect is defined by the atoms added and removed, and may take any shape.", "cell": "A periodic cell of 405 atoms, 8.5 Å long along the line, has two straight dislocations of opposite sign. Each lies 20 Å from the nearest other, and the cell was strained to cancel its mean normal stresses across the line, which leaves shear stresses of up to 0.2 GPa. One dislocation takes the defect.", "method": "Plane-wave PAW DFT in our DFT code, at 0 K, with no vibrations or spin–orbit coupling. Every run has a cutoff of 330 eV (the middle of its fade, and below the program's default for many elements), with our DFT code's larger frozen core for Ta, and Gaussian smearing of 0.25 eV. PBEsol relaxed the structures, at its own lattice. The values in r²SCAN and RPBE are single points on those, scaled to each one's own volume. Each supercell's energy follows our DFT code's search for lower electronic states, magnetic ones included. The reference is a perfect supercell of 216 atoms with the same length along the line. Forces are under 0.02 eV/Å, with the atoms over 11 Å across the line from the defect held, on a 1×1×2 k-mesh that is shifted by a quarter step. Half-shifted meshes of 2×2×7 and 3×3×7 in the two cells, run from the same moments with no new search, change PBEsol's binding by -0.02 eV, which is added to each method's value. They also decide between places within 0.08 eV.", "search": "At the core the learned potential PET-MAD made 29 relaxations, from unlike sites and from random leaps. DFT relaxed 4 structures: the lowest of those and some sites picked for their strain or bonding. The perfect crystal was searched likewise, with 1 in DFT.", "known_errors": "This kind of calculation narrowly missed its check against measurements. r²SCAN gave 9 of 13 bindings within a factor of 1.5 (median error 18%), while H in Al, N in Fe, O in Ta and Ag in Al were 36 to 70% too weak. Differences between like cases had 13 of 16 signs right, but a median error of 53%, where 50% was allowed. That covers only the hosts Al, Fe, Ni, Cu, Ag, Ta and W. In a test with embedded-atom potentials, this cell bound a vacancy 1% more strongly in W and 7% more strongly in Fe than a cell over twice as wide. In 5 DFT repeats, a line at least half as long again changed the binding by 0.015 eV (3%) on average. In 11 random cases, a search twice as wide and from another seed changed none by over 0.03 eV (3%). On nine bindings in Al, Cu, Mo and W, eight of them in smaller cells, r²SCAN in VASP differed by 0.012 eV (2%) on average, and by at most 0.035 eV (9%). On 27 in Al, Nb and Ta it differed by 0.029 eV (4%) on average, and most for Fe, whose moments differed too: by 0.12 eV (14%) in Ta, and by 0.23 eV in Nb, where our DFT code found no binding. In 58 tests of r²SCAN, PBEsol and RPBE on small cells, these settings gave forces within 0.5% of those at 600 eV with the default cores.", "doubts": ["Some of these results are doubtful; see the notes after them."], "binding_energy_eV": {"PBEsol": -0.01, "r²SCAN": 0.0, "RPBE": 0.02}, "agreement": "At least one is within 0.03 eV of zero, so the sign is unsure. They span 0.03 eV, or 300% of their mean size.", "by_place": {"about": "PBEsol's binding at each unlike place that it relaxed, on the relaxations' mesh, plus the finer meshes' change of the best place's binding. So the other rows can be 0.1 eV off.", "columns": ["x from the core's middle (Å)", "y", "the clean site's volume (% over the crystal's)", "nearest atoms", "binding (eV)"], "rows": [[2.6, 1.5, 0.6, "12 Ta at 2.77–3.28 Å", -0.01], [-9.6, -10.2, 0.1, "14 Ta at 2.87–3.31 Å", -0.04, "between the dislocations"], [-0.2, 1.5, 2.5, "12 Ta at 2.80–3.37 Å", -0.05], [-1.6, -5.6, -0.3, "14 Ta at 2.84–3.47 Å", -0.12]]}, "structures_in_PBEsol": {"about": "Of the main states. Atoms are given in Å from the guest, with z along the line, and at the core y normal to {110}. The crystal's nearest neighbours are 2.84 Å apart. A Löwdin charge depends on its basis, and suits only a comparison of the two places.", "clean_core": {"atoms_unlike_the_crystal's_by_common_neighbour_analysis_in_2.84_ang_of_line": {"other": 3}}, "at_the_core": {"ang_from_the_core's_middle": 3.0, "clean_site's_Voronoi_volume_percent_over_the_crystal's": 0.6, "nearest_atoms": "12 Ta at 2.77–3.28 Å", "ang_off_its_site": 0.1, "host_atoms_that_moved_over_0.3_bonds": 0, "Lowdin_charge_e": 0.65, "moment_added_to_the_cell_muB": 0.0, "atoms": ["Ag 0.00 0.00 0.00", "Ta 2.64 -0.07 0.86", "Ta 1.26 2.32 -0.85", "Ta -0.11 -0.09 -2.83", "Ta -0.13 -0.04 2.84", "Ta -2.84 -0.05 -0.32", "Ta -1.47 -2.42 0.36", "Ta 1.17 -2.40 -1.32", "Ta -1.49 2.22 1.32", "Ta -1.46 2.23 -1.54", "Ta 1.19 -2.38 1.55", "Ta 2.57 -0.07 -2.00", "Ta 1.23 2.27 2.02", "Ta -1.53 -2.50 -2.50", "Ta -2.93 -0.07 2.54"]}, "in_the_perfect_crystal": {"nearest_atoms": "14 Ta at 2.87–3.29 Å", "ang_off_its_site": 0.0, "host_atoms_that_moved_over_0.3_bonds": 0, "Lowdin_charge_e": 0.66, "moment_added_to_the_cell_muB": 0.0, "atoms": ["Ag 0.00 0.00 0.00", "Ta 0.00 0.00 2.87", "Ta 0.00 0.00 -2.87", "Ta -1.36 2.35 0.96", "Ta 1.36 -2.35 -0.97", "Ta -2.72 0.00 -0.97", "Ta 2.72 0.00 0.96", "Ta -1.37 -2.35 0.97", "Ta 1.37 2.35 -0.97", "Ta 1.34 2.33 1.89", "Ta -1.34 -2.33 -1.89", "Ta 1.34 -2.33 1.90", "Ta -1.34 2.33 -1.90", "Ta -2.69 0.00 1.90", "Ta 2.69 0.00 -1.90"]}}, "notes_on_the_results": {"doubts": ["The defect is hardly bound or is repelled, so the value is only that of the best place tried, 3 Å from the core's middle, and would tend to zero farther out."]}, "run_times": ["PBEsol relaxation of the host alone in the dipole's cell, with a search for lower electronic states, in our DFT code (405 atoms): 93 s on one H100.", "a search of a defect's sites and shapes, with the learned potential PET-MAD, 2 runs (216 to 405 atoms): 89 to 93 s each on 16 vCPUs (AMD EPYC).", "PBEsol relaxation of the defect in the dipole's cell, with a search for lower electronic states, in our DFT code, 4 runs (405 atoms): 83 to 88 s each on one H100.", "PBEsol single point of the host alone in the dipole's cell, on a finer mesh, in our DFT code (405 atoms): 29 s on one H200.", "PBEsol single point of the defect in the dipole's cell, on a finer mesh, in our DFT code, 2 runs (405 atoms): 29 to 31 s each on one H100.", "r²SCAN single point of the defect in the dipole's cell, with a search for lower electronic states, in our DFT code (405 atoms): 129 s on one H100.", "r²SCAN single point of the host alone in the dipole's cell, with a search for lower electronic states, in our DFT code (405 atoms): 117 s on one H200.", "RPBE single point of the defect in the dipole's cell, with a search for lower electronic states, in our DFT code (405 atoms): 73 s on one H100.", "RPBE single point of the host alone in the dipole's cell, with a search for lower electronic states, in our DFT code (405 atoms): 63 s on one H200.", "PBEsol relaxation of the host alone in the perfect supercell, with a search for lower electronic states, in our DFT code (216 atoms): 680 s on 16 vCPUs (AMD EPYC).", "PBEsol relaxation of the defect in the perfect supercell, with a search for lower electronic states, in our DFT code (216 atoms): 29 s on one H100.", "PBEsol single point of the host alone in the perfect supercell, on a finer mesh, in our DFT code (216 atoms): 20 s on one H200.", "PBEsol single point of the defect in the perfect supercell, on a finer mesh, in our DFT code (216 atoms): 20 s on one H100.", "r²SCAN single point of the defect in the perfect supercell, with a search for lower electronic states, in our DFT code (216 atoms): 43 s on one H100.", "r²SCAN single point of the host alone in the perfect supercell, with a search for lower electronic states, in our DFT code (216 atoms): 1,587 s on 16 vCPUs (AMD EPYC).", "RPBE single point of the defect in the perfect supercell, with a search for lower electronic states, in our DFT code (216 atoms): 26 s on one H100.", "RPBE single point of the host alone in the perfect supercell, with a search for lower electronic states, in our DFT code (216 atoms): 688 s on 16 vCPUs (AMD EPYC)."]}